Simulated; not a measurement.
{"material": "F-43m BeTe(110) on Pnma CaSc₂O₄(001)", "family": "junctions of semiconductors and insulators", "design": {"substrate": "CaSc2O4", "film": "BeTe", "fit": 1}, "method": "One abrupt interface between two stoichiometric slabs in vacuum, at 0 K, with the film strained to the substrate. Indices are on the axes of each space group's standard setting. Each crystal was relaxed beforehand in r²SCAN+rVV10 in VASP. The learned potential PET-MAD ranked its faces and endings, and with D3 chose the arrangement, and but for magnetic metals and some other magnets set the film's thinning and inner displacements and each slab's far face, which DFT holds as they are. r²SCAN+rVV10 in our DFT code (PAW, 480 eV, dipole correction) relaxed up to 6 Å on each side of the interface, and the same atoms of each slab alone, for up to three pairs of endings. The values are those of the pair with the highest work of separation less the cost of its two cuts, which is the potential's less what the bare slabs gain in DFT. Band edges are those of the unstrained bulk crystals in HSE06, plus any spin–orbit shift from r²SCAN in VASP, lined up by the atoms' potentials in each slab's middle, and followed to the interface along any field there.", "check_against_measurements": {"summary": "The valence offsets were compared with published measurements on 103 pairs, whatever face was measured, and the conduction offsets on 40, many of them derived from measured gaps. They were 0.91 and 0.93 eV off (root mean square). Half of the valence offsets were within 0.38 eV, but 19 missed by over 1 eV, and the worst by 3.9 eV. Sorted afterwards, those with a face that is said to be made neutral by a partly filled plane, or with a warning of a field, did no better than predicting no change, and those with a gap of over 6 eV were about 1.2 eV off. The work and the dipole are unchecked. About a fifth of the library was added after this comparison: most of its magnets, ordered alloys and semimetals, every crystal of over 24 atoms, and those with Pr, Nd or a noble gas.", "properties": {"valence offset": {"bar": "missed, with a mean error in a change of 0.92 eV, against a bar of 0.35 and 1.76 for predicting no change", "least_change_taken_as_resolved": "0.95 eV"}, "conduction offset": {"bar": "missed, with a mean error in a change of 0.70 eV, against a bar of 0.35 and 1.42 for predicting no change", "least_change_taken_as_resolved": "0.95 eV"}}}, "known_limit": "Our DFT code often warns that a k-mesh, which is shifted off Γ, lacks the crystal's symmetry. For 107 bulk crystals with that warning, the HSE06 gaps were within 0.1 eV of VASP's. Its effect on the slabs is untested.", "warnings": ["Only those faces of CaSc₂O₄ that have small cells were tried, so it may have one of lower energy.", "Nothing tests how far the two crystals would react in time, or whether this interface could be grown. Other faces, endings or oxygen contents can give very different values."], "caution": "Some of these results are doubtful; see the notes after them.", "substrate": {"formula": "CaSc2O4", "space_group": "Pnma", "lattice_lengths_A": [9.422, 3.139, 11.103], "face": "(001)", "cells_in_the_ending": 1, "outer_planes_before_relaxing": "O, CaO at 0.6 Å, Sc₂ at 1.2 Å, O at 1.6 Å", "on_the_relaxed_bare_face": "each element's outermost atom lies at a depth of 0.0 Å for O, 0.8 Å for Ca and 0.9 Å for Sc", "hse06_gap_eV": 5.2, "r2scan_rvv10_gap_without_spin_orbit_coupling_eV": 3.99, "spin_orbit_coupling_included": false, "bare_ionisation_energy_eV": 6.77, "bare_electron_affinity_eV": 1.58}, "film": {"formula": "BeTe", "space_group": "F-43m", "lattice_lengths_A": [5.645, 5.645, 5.645], "face": "(110)", "cells_in_the_ending": 1, "outer_planes_before_relaxing": "BeTe, BeTe at 2.0 Å", "on_the_relaxed_bare_face": "each element's outermost atom lies at a depth of 0.0 Å for Te and 0.7 Å for Be", "note": "The lattice lengths are the unstrained crystal's, and the bare levels the strained film's.", "hse06_gap_eV": 2.38, "r2scan_rvv10_gap_without_spin_orbit_coupling_eV": 2.3, "spin_orbit_coupling_included": true, "bare_ionisation_energy_eV": 5.37, "bare_electron_affinity_eV": 2.99}, "fit": "4 cells of BeTe(110) on 3 of CaSc₂O₄(001), with [1-11] along [010], in 88.7 Å² and 248 atoms; the film is strained by +2.2% and −3.7% in the plane and +0.4% along its normal", "values": {"valence_offset_eV": 2.93, "conduction_offset_eV": 0.11, "work_of_separation_J_per_m2": 0.8, "shortest_distance_across_A": 1.5, "interface_dipole_eV": 1.52, "alignment": "between types I and II, as the two conduction edges are nearly level"}, "standard_errors": {}, "definitions": {"valence_offset_eV": "The film's valence edge less the substrate's.", "conduction_offset_eV": "The film's conduction edge less the substrate's.", "work_of_separation_J_per_m2": "The energy to part the interface into two relaxed slabs, with the film still strained.", "shortest_distance_across_A": "The shortest distance between an atom of the substrate and one of the film.", "interface_dipole_eV": "How far joining raises the film's levels against the substrate's, from where a common vacuum level puts them."}, "search": ["the learned potential PET-MAD, with D3's dispersion, relaxed 32 placings, and has a work of separation of 0.93 J/m² for this one", "CaSc₂O₄ ends, before relaxing and in one cell of its face, in O, CaO at 0.6 Å, Sc₂ at 1.2 Å, O at 1.6 Å", "BeTe ends, before relaxing and in one cell of its face, in BeTe, BeTe at 2.0 Å"], "other_endings": [], "bonding": "shortest distance across 1.50 Å (Be–O, the film's atom first); contacts within 1.17 times their covalent radii and 0.7 Å of both atoms' shortest: Be–O 2.3 per nm² at 1.50–1.54 Å, Te–Ca 3.4 per nm² at 3.12–3.48 Å, Te–Sc 2.3 per nm² at 3.34–3.54 Å", "structure": {"cell_A": [[-9.418, 0.0, 0.0], [-3.139, -9.422, 0.0], [0.0, 0.0, 56.0]], "symbols": "O O Ca Sc Sc O O O O Sc Sc Ca O O O O Ca Sc Sc O O O O Sc Sc Ca O O O O Ca Sc Sc O O O O Sc Sc Ca O O O O Ca Sc Sc O O O O Sc Sc Ca O O O O Ca Sc Sc O O O O Sc Sc Ca O O O O Ca Sc Sc O O O O Sc Sc Ca O O O O Ca Sc Sc O O O O Sc Sc Ca O O O O Ca Sc Sc O O O O Sc Sc Ca O O O O Ca Sc Sc O O O O Sc Sc Ca O O O O Ca Sc Sc O O O O Sc Sc Ca O O O O Ca Sc Sc O O O O Sc Sc Ca O O O O Ca Sc Sc O O O O Sc Sc Ca O O Be Te Be Te Be Te Be Te Be Te Be Te Be Te Be Te Be Te Be Te Be Te Be Te Be Te Be Te Be Te Be Te Be Te Be Te Be Te Be Te Be Te Be Te Be Te Be Te Be Te Be Te Be Te Be Te Be Te Be Te Be Te Be Te Be Te Be Te Be Te Be Te Be Te Be Te Be Te Be Te", "substrate_atoms": 168, "positions_from_the_learned_potential_A": [[-10.2, -9.2, 7.28], [-8.63, -2.66, 7.86], [-7.06, -7.11, 8.04], [-7.06, -3.79, 8.34], [-8.63, -0.6, 8.19], [-8.63, -5.37, 8.39], [-8.63, -8.08, 9.38], [-7.06, -1.08, 9.81], [-7.06, -3.96, 10.33], [-7.06, -8.67, 10.73], [-8.63, -5.38, 10.74], [-8.63, -2.23, 11.12], [-7.06, -6.61, 11.42], [-8.63, -9.18, 11.94], [-8.63, -4.51, 12.63], [-7.06, -1.96, 13.11], [-8.63, -7.01, 13.33], [-8.63, -0.67, 13.78], [-7.06, -3.96, 13.84], [-7.06, -8.67, 14.19], [-7.06, -5.88, 14.77], [-8.63, -3.54, 15.29], [-8.63, -0.75, 15.87], [-8.63, -5.46, 16.22], [-7.06, -8.75, 16.27], [-7.06, -2.41, 16.73], [-8.63, -7.46, 16.95], [-7.06, -4.91, 17.43], [-7.06, -0.2, 18.18], [-8.63, -2.75, 18.67], [-7.06, -7.12, 18.88], [-7.06, -4.04, 19.34], [-8.63, -0.75, 19.39], [-8.63, -5.47, 19.74], [-8.63, -8.25, 20.32], [-7.06, -1.17, 20.84], [-7.06, -3.96, 21.43], [-7.06, -8.67, 21.77], [-8.63, -5.38, 21.83], [-8.63, -2.3, 22.28], [-7.06, -6.67, 22.5], [-8.63, -9.23, 22.98], [-8.64, -4.46, 23.69], [-7.06, -1.92, 24.22], [-8.64, -6.99, 24.5], [-8.63, -0.67, 24.89], [-7.07, -3.94, 24.86], [-7.06, -8.69, 25.27], [-7.06, -5.8, 25.75], [-8.68, -3.44, 26.29], [-8.64, -0.7, 27.04], [-8.6, -5.35, 27.34], [-7.07, -8.61, 27.27], [-7.1, -2.42, 27.65], [-8.61, -7.37, 27.5], [-7.07, -4.56, 28.26], [-7.06, -9.2, 7.28], [-5.49, -2.66, 7.86], [-3.92, -7.11, 8.04], [-3.92, -3.79, 8.34], [-5.49, -0.6, 8.19], [-5.49, -5.37, 8.39], [-5.49, -8.08, 9.38], [-3.92, -1.08, 9.81], [-3.92, -3.96, 10.33], [-3.92, -8.67, 10.73], [-5.49, -5.38, 10.74], [-5.49, -2.23, 11.12], [-3.92, -6.61, 11.42], [-5.49, -9.18, 11.94], [-5.49, -4.51, 12.63], [-3.92, -1.96, 13.11], [-5.49, -7.01, 13.33], [-5.49, -0.67, 13.78], [-3.92, -3.96, 13.84], [-3.92, -8.67, 14.19], [-3.92, -5.88, 14.77], [-5.49, -3.54, 15.29], [-5.49, -0.75, 15.87], [-5.49, -5.46, 16.22], [-3.92, -8.75, 16.27], [-3.92, -2.41, 16.73], [-5.49, -7.46, 16.95], [-3.92, -4.91, 17.43], [-3.92, -0.2, 18.18], [-5.49, -2.75, 18.67], [-3.92, -7.12, 18.88], [-3.92, -4.04, 19.34], [-5.49, -0.75, 19.39], [-5.49, -5.47, 19.74], [-5.49, -8.25, 20.32], [-3.92, -1.17, 20.84], [-3.92, -3.96, 21.43], [-3.92, -8.67, 21.77], [-5.49, -5.38, 21.83], [-5.49, -2.3, 22.28], [-3.92, -6.67, 22.5], [-5.49, -9.23, 22.98], [-5.49, -4.46, 23.69], [-3.92, -1.92, 24.22], [-5.49, -7.0, 24.44], [-5.5, -0.67, 24.88], [-3.93, -3.95, 24.88], [-3.93, -8.68, 25.27], [-3.88, -5.83, 25.78], [-5.46, -3.46, 26.28], [-5.48, -0.74, 27.13], [-5.59, -5.43, 27.25], [-3.91, -8.61, 27.28], [-3.94, -2.47, 27.7], [-5.49, -7.45, 27.6], [-3.96, -4.88, 28.36], [-3.92, -9.2, 7.28], [-2.35, -2.66, 7.86], [-10.2, -7.11, 8.04], [-10.2, -3.79, 8.34], [-2.35, -0.6, 8.19], [-2.35, -5.37, 8.39], [-11.77, -8.08, 9.38], [-0.78, -1.08, 9.81], [-10.2, -3.96, 10.33], [-10.2, -8.67, 10.73], [-2.35, -5.38, 10.74], [-2.35, -2.23, 11.12], [-10.2, -6.61, 11.42], [-11.77, -9.18, 11.94], [-2.35, -4.51, 12.63], [-0.78, -1.96, 13.11], [-2.35, -7.01, 13.33], [-2.35, -0.67, 13.78], [-10.2, -3.96, 13.84], [-10.2, -8.67, 14.19], [-10.2, -5.88, 14.77], [-2.35, -3.54, 15.29], [-2.35, -0.75, 15.87], [-2.35, -5.46, 16.22], [-10.2, -8.75, 16.27], [-10.2, -2.41, 16.73], [-11.77, -7.46, 16.95], [-10.2, -4.91, 17.43], [-0.78, -0.2, 18.18], [-2.35, -2.75, 18.67], [-10.2, -7.12, 18.88], [-10.2, -4.04, 19.34], [-2.35, -0.75, 19.39], [-2.35, -5.47, 19.74], [-11.77, -8.25, 20.32], [-0.78, -1.17, 20.84], [-10.2, -3.96, 21.43], [-10.2, -8.67, 21.77], [-2.35, -5.38, 21.83], [-2.35, -2.3, 22.28], [-10.2, -6.67, 22.5], [-11.77, -9.23, 22.98], [-2.35, -4.46, 23.69], [-0.8, -1.92, 24.22], [-2.35, -7.01, 24.41], [-2.36, -0.67, 24.88], [-10.21, -3.94, 24.88], [-10.2, -8.67, 25.29], [-10.24, -5.78, 25.84], [-2.37, -3.5, 26.37], [-2.37, -0.73, 27.15], [-2.34, -5.47, 27.24], [-10.18, -8.59, 27.32], [-0.81, -2.4, 27.67], [-11.76, -7.44, 27.75], [-10.13, -4.67, 28.61], [-0.59, -0.1, 48.07], [-2.83, -7.44, 48.72], [-3.48, -6.34, 46.63], [-9.02, -1.63, 46.54], [-0.35, -0.43, 44.55], [-2.75, -7.51, 44.58], [-3.48, -6.33, 42.58], [-9.02, -1.63, 42.58], [-0.34, -0.45, 40.57], [-2.74, -7.52, 40.57], [-3.48, -6.33, 38.57], [-9.02, -1.63, 38.57], [-0.34, -0.45, 36.57], [-2.74, -7.52, 36.57], [-3.46, -6.41, 34.48], [-9.03, -1.65, 34.56], [-0.26, -0.37, 32.56], [-2.74, -7.49, 32.41], [-4.13, -5.11, 29.81], [-9.01, -1.64, 30.43], [-3.73, -2.46, 48.07], [-2.83, -0.37, 48.72], [-6.62, -8.7, 46.63], [-2.74, -3.99, 46.54], [-3.49, -2.79, 44.55], [-2.75, -0.44, 44.58], [-6.62, -8.69, 42.58], [-2.74, -3.99, 42.58], [-3.48, -2.8, 40.57], [-2.74, -0.45, 40.57], [-6.62, -8.69, 38.57], [-2.74, -3.99, 38.57], [-3.48, -2.8, 36.57], [-2.74, -0.45, 36.57], [-6.63, -8.6, 34.67], [-2.73, -4.02, 34.61], [-3.51, -2.65, 32.8], [-2.67, -0.38, 32.74], [-6.76, -8.42, 31.12], [-2.86, -3.36, 30.66], [-6.87, -4.81, 48.07], [-5.97, -2.73, 48.72], [-6.62, -1.63, 46.63], [-5.88, -6.34, 46.54], [-6.63, -5.14, 44.55], [-5.89, -2.8, 44.58], [-6.62, -1.62, 42.58], [-5.88, -6.34, 42.58], [-6.62, -5.16, 40.57], [-5.88, -2.81, 40.57], [-6.62, -1.62, 38.57], [-5.88, -6.34, 38.57], [-6.62, -5.16, 36.57], [-5.88, -2.81, 36.57], [-6.65, -1.59, 34.64], [-5.89, -6.3, 34.59], [-6.73, -5.17, 32.59], [-5.9, -2.84, 32.7], [-6.8, -1.4, 31.13], [-5.97, -6.32, 30.66], [-10.01, -7.17, 48.07], [-9.11, -5.08, 48.72], [-9.76, -3.99, 46.63], [-9.02, -8.7, 46.54], [-9.77, -7.5, 44.55], [-9.03, -5.15, 44.58], [-9.76, -3.98, 42.58], [-9.02, -8.7, 42.58], [-9.76, -7.51, 40.57], [-9.02, -5.16, 40.57], [-9.76, -3.98, 38.57], [-9.02, -8.7, 38.57], [-9.76, -7.51, 36.57], [-9.02, -5.16, 36.57], [-9.76, -4.01, 34.48], [-9.02, -8.68, 34.57], [-9.8, -7.51, 32.55], [-9.13, -5.16, 32.37], [-10.1, -4.27, 30.07], [-8.98, -8.81, 30.43]], "relaxed_positions_A": [[-10.2, -9.2, 7.28], [-8.63, -2.66, 7.86], [-7.06, -7.11, 8.04], [-7.06, -3.79, 8.34], [-8.63, -0.6, 8.19], [-8.63, -5.37, 8.39], [-8.63, -8.08, 9.38], [-7.06, -1.08, 9.81], [-7.06, -3.96, 10.33], [-7.06, -8.67, 10.73], [-8.63, -5.38, 10.74], [-8.63, -2.23, 11.12], [-7.06, -6.61, 11.42], [-8.63, -9.18, 11.94], [-8.63, -4.51, 12.63], [-7.06, -1.96, 13.11], [-8.63, -7.01, 13.33], [-8.63, -0.67, 13.78], [-7.06, -3.96, 13.84], [-7.06, -8.67, 14.19], [-7.06, -5.88, 14.77], [-8.63, -3.54, 15.29], [-8.63, -0.75, 15.87], [-8.63, -5.46, 16.22], [-7.06, -8.75, 16.27], [-7.06, -2.41, 16.73], [-8.63, -7.46, 16.95], [-7.06, -4.91, 17.43], [-7.06, -0.2, 18.18], [-8.63, -2.75, 18.67], [-7.06, -7.12, 18.88], [-7.06, -4.04, 19.34], [-8.63, -0.75, 19.39], [-8.63, -5.47, 19.74], [-8.63, -8.25, 20.32], [-7.06, -1.17, 20.84], [-7.06, -3.96, 21.43], [-7.06, -8.67, 21.77], [-8.63, -5.38, 21.83], [-8.63, -2.3, 22.28], [-7.06, -6.67, 22.5], [-8.63, -9.23, 22.98], [-8.64, -4.46, 23.68], [-7.06, -1.92, 24.21], [-8.63, -6.99, 24.51], [-8.63, -0.67, 24.89], [-7.06, -3.94, 24.87], [-7.05, -8.7, 25.26], [-7.05, -5.8, 25.74], [-8.68, -3.46, 26.29], [-8.63, -0.72, 27.02], [-8.6, -5.36, 27.35], [-7.06, -8.63, 27.27], [-7.1, -2.43, 27.67], [-8.61, -7.39, 27.46], [-7.06, -4.55, 28.23], [-7.06, -9.2, 7.28], [-5.49, -2.66, 7.86], [-3.92, -7.11, 8.04], [-3.92, -3.79, 8.34], [-5.49, -0.6, 8.19], [-5.49, -5.37, 8.39], [-5.49, -8.08, 9.38], [-3.92, -1.08, 9.81], [-3.92, -3.96, 10.33], [-3.92, -8.67, 10.73], [-5.49, -5.38, 10.74], [-5.49, -2.23, 11.12], [-3.92, -6.61, 11.42], [-5.49, -9.18, 11.94], [-5.49, -4.51, 12.63], [-3.92, -1.96, 13.11], [-5.49, -7.01, 13.33], [-5.49, -0.67, 13.78], [-3.92, -3.96, 13.84], [-3.92, -8.67, 14.19], [-3.92, -5.88, 14.77], [-5.49, -3.54, 15.29], [-5.49, -0.75, 15.87], [-5.49, -5.46, 16.22], [-3.92, -8.75, 16.27], [-3.92, -2.41, 16.73], [-5.49, -7.46, 16.95], [-3.92, -4.91, 17.43], [-3.92, -0.2, 18.18], [-5.49, -2.75, 18.67], [-3.92, -7.12, 18.88], [-3.92, -4.04, 19.34], [-5.49, -0.75, 19.39], [-5.49, -5.47, 19.74], [-5.49, -8.25, 20.32], [-3.92, -1.17, 20.84], [-3.92, -3.96, 21.43], [-3.92, -8.67, 21.77], [-5.49, -5.38, 21.83], [-5.49, -2.3, 22.28], [-3.92, -6.67, 22.5], [-5.49, -9.23, 22.98], [-5.49, -4.46, 23.68], [-3.91, -1.93, 24.21], [-5.49, -7.01, 24.45], [-5.49, -0.68, 24.89], [-3.92, -3.96, 24.88], [-3.92, -8.68, 25.27], [-3.88, -5.83, 25.77], [-5.46, -3.47, 26.28], [-5.48, -0.75, 27.11], [-5.58, -5.44, 27.25], [-3.9, -8.63, 27.29], [-3.93, -2.49, 27.7], [-5.49, -7.46, 27.56], [-3.95, -4.89, 28.37], [-3.92, -9.2, 7.28], [-2.35, -2.66, 7.86], [-10.2, -7.11, 8.04], [-10.2, -3.79, 8.34], [-2.35, -0.6, 8.19], [-2.35, -5.37, 8.39], [-11.77, -8.08, 9.38], [-0.78, -1.08, 9.81], [-10.2, -3.96, 10.33], [-10.2, -8.67, 10.73], [-2.35, -5.38, 10.74], [-2.35, -2.23, 11.12], [-10.2, -6.61, 11.42], [-11.77, -9.18, 11.94], [-2.35, -4.51, 12.63], [-0.78, -1.96, 13.11], [-2.35, -7.01, 13.33], [-2.35, -0.67, 13.78], [-10.2, -3.96, 13.84], [-10.2, -8.67, 14.19], [-10.2, -5.88, 14.77], [-2.35, -3.54, 15.29], [-2.35, -0.75, 15.87], [-2.35, -5.46, 16.22], [-10.2, -8.75, 16.27], [-10.2, -2.41, 16.73], [-11.77, -7.46, 16.95], [-10.2, -4.91, 17.43], [-0.78, -0.2, 18.18], [-2.35, -2.75, 18.67], [-10.2, -7.12, 18.88], [-10.2, -4.04, 19.34], [-2.35, -0.75, 19.39], [-2.35, -5.47, 19.74], [-11.77, -8.25, 20.32], [-0.78, -1.17, 20.84], [-10.2, -3.96, 21.43], [-10.2, -8.67, 21.77], [-2.35, -5.38, 21.83], [-2.35, -2.3, 22.28], [-10.2, -6.67, 22.5], [-11.77, -9.23, 22.98], [-2.35, -4.46, 23.68], [-0.79, -1.92, 24.21], [-2.35, -7.01, 24.43], [-2.35, -0.67, 24.88], [-10.2, -3.94, 24.88], [-10.19, -8.68, 25.28], [-10.23, -5.79, 25.83], [-2.36, -3.51, 26.36], [-2.36, -0.75, 27.12], [-2.33, -5.48, 27.26], [-10.17, -8.61, 27.33], [-0.8, -2.42, 27.68], [-11.76, -7.45, 27.7], [-10.14, -4.67, 28.61], [-0.63, -0.08, 48.12], [-2.86, -7.42, 48.78], [-3.51, -6.32, 46.69], [-9.05, -1.61, 46.6], [-0.38, -0.41, 44.61], [-2.78, -7.49, 44.63], [-3.52, -6.31, 42.63], [-9.05, -1.61, 42.63], [-0.38, -0.42, 40.63], [-2.78, -7.5, 40.63], [-3.52, -6.31, 38.63], [-9.05, -1.61, 38.63], [-0.38, -0.42, 36.62], [-2.78, -7.5, 36.62], [-3.49, -6.39, 34.53], [-9.06, -1.64, 34.61], [-0.3, -0.36, 32.63], [-2.78, -7.49, 32.46], [-4.14, -5.11, 29.84], [-9.03, -1.64, 30.45], [-3.77, -2.44, 48.12], [-2.86, -0.35, 48.78], [-6.65, -8.68, 46.69], [-2.78, -3.97, 46.6], [-3.52, -2.77, 44.61], [-2.78, -0.42, 44.63], [-6.66, -8.67, 42.63], [-2.78, -3.97, 42.63], [-3.52, -2.78, 40.63], [-2.78, -0.43, 40.63], [-6.66, -8.67, 38.63], [-2.78, -3.97, 38.63], [-3.52, -2.78, 36.62], [-2.78, -0.43, 36.62], [-6.66, -8.58, 34.72], [-2.77, -4.0, 34.65], [-3.54, -2.64, 32.82], [-2.71, -0.38, 32.79], [-6.78, -8.42, 31.16], [-2.89, -3.32, 30.66], [-6.91, -4.79, 48.12], [-6.0, -2.71, 48.78], [-6.65, -1.61, 46.69], [-5.92, -6.32, 46.6], [-6.66, -5.12, 44.61], [-5.92, -2.78, 44.63], [-6.66, -1.6, 42.63], [-5.92, -6.32, 42.63], [-6.66, -5.14, 40.63], [-5.92, -2.79, 40.63], [-6.66, -1.6, 38.63], [-5.92, -6.32, 38.63], [-6.66, -5.14, 36.62], [-5.92, -2.79, 36.62], [-6.68, -1.57, 34.69], [-5.92, -6.29, 34.64], [-6.75, -5.16, 32.64], [-5.93, -2.83, 32.74], [-6.83, -1.37, 31.18], [-6.03, -6.28, 30.65], [-10.05, -7.15, 48.12], [-9.14, -5.06, 48.78], [-9.79, -3.97, 46.69], [-9.05, -8.68, 46.6], [-9.8, -7.48, 44.61], [-9.06, -5.13, 44.63], [-9.8, -3.96, 42.63], [-9.05, -8.68, 42.63], [-9.8, -7.49, 40.63], [-9.05, -5.14, 40.63], [-9.8, -3.96, 38.63], [-9.05, -8.68, 38.63], [-9.8, -7.49, 36.62], [-9.05, -5.14, 36.62], [-9.8, -4.0, 34.54], [-9.05, -8.67, 34.61], [-9.85, -7.48, 32.63], [-9.16, -5.15, 32.41], [-10.12, -4.26, 30.1], [-9.01, -8.79, 30.45]], "largest_force_eV_per_A": 0.074}, "notes_on_the_results": {"warnings": ["The joined cell has rearranged, moving an atom of Be in BeTe by 1.6 Å, and another search could end elsewhere."]}, "run_times": ["structure search with the learned potential PET-MAD and D3 (248 atoms): 415 s on 16 vCPUs (Intel Xeon).", "r²SCAN+rVV10 potentials and edges of a bulk crystal in our DFT code, 2 runs (2 to 28 atoms): 4 to 17 s each on 16 vCPUs (AMD EPYC, Intel Xeon).", "HSE06 band edges of a bulk crystal in our DFT code (28 atoms): 17 s on 60 vCPUs (AMD EPYC).", "HSE06 band edges of a bulk crystal in our DFT code (2 atoms): 6 s on 16 vCPUs (Intel Xeon).", "r²SCAN+rVV10 relaxation of a slab in our DFT code, 3 runs (80 to 248 atoms): 65 to 1,501 s each on 16 vCPUs (Intel Xeon).", "r²SCAN+rVV10 single point of a slab in our DFT code, 3 runs (80 to 248 atoms): 57 to 746 s each on 16 vCPUs (Intel Xeon)."]}